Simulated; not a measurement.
{"subject": "Segregation of Cu to the Σ11 (113)[1-10] symmetric tilt boundary of Ir (fcc)", "series": ["Guests at the Σ11 (113)[1-10] symmetric tilt boundary of Ir (fcc), in which the guest changes", "Cu at the grain boundaries of Ir (fcc), in which the boundary changes", "Cu at the Σ11 (113)[1-10] symmetric tilt boundary of fcc metals, in which the host changes"], "method": "Plane-wave PAW r²SCAN, at a cutoff of 570 eV, with no spin–orbit coupling, zero-point energy or entropy. The periodic cell has 154 sites and one guest for every 0.86 nm² of the boundary, 9.0 Å from its images. Its size is fixed, and its second boundary, whose atoms are held, is 12.9 Å away. The learned potential PET-MAD proposed forms at the boundary from 19 starts. r²SCAN relaxed 4 of those forms, mostly the likeliest to be lowest. The perfect crystal, in a cell of 108 sites, was searched likewise. The starts had the guest both on sites and in holes, and an atom that it replaces goes to the perfect crystal. A guest beside a vacancy wasn't tried, and a large one may lie lower there. Relaxations ran to 0.015 eV/Å, looser than the program's default, on 4 k-points with a Gaussian smearing of 0.25 eV. Each energy is a single point on 28 k-points, at a smearing of 0.15 eV, with a search for lower electronic states, extrapolated to no smearing. In those the program solves a few k-points and interpolates to the rest, which isn't its default, and the search's trials take a coarser mesh. The other cells' meshes are about as dense. The other methods are such single points on r²SCAN's lowest structures, scaled to their own volume of Ir: PBEsol (360 eV, lengths × 0.9959) and RPBE (360 eV, lengths × 1.011). Neighbours are an element's atoms up to 1.25 times as far as its nearest. A segregation energy is a form's energy less that of the guest's lowest form in the perfect crystal, so a negative one means that the boundary binds it. Whether the guest would dissolve or precipitate isn't tested.", "known_errors": "In our tests on 14 cases in metals, twice the area moved the lowest segregation energy by 0.04 eV on average (6% of the mean size, and at most 0.20 eV), and the change in the work of separation by 0.05 eV on average (5% of the mean size, and at most 0.39 eV). Harder searches on other potentials found a form over 0.05 eV lower, in the bulk or at the boundary, in none of 40 random cases, and on the faces in 1 of 40.", "lab_check": "This sort missed its lab check, of segregation energies in metals. Differences between guests' enthalpies in one metal were off by 0.43 eV, or 139% of their measured size. The median of three of our higher-energy boundaries stood for a polycrystal. Ours is the lowest site's energy at 0 K, while a measurement is made hot, and averages over many sites.", "clean_boundary": {"method": "r²SCAN", "crystal": "fcc", "sigma": 11, "disorientation_deg": 50.48, "energy_J_m2": 0.605, "excess_volume_A": 0.13, "work_of_separation_J_m2": 5.66, "roomiest_hole_radius_A": 2.08, "roomiest_hole_radius_in_the_bulk_A": 1.92, "repeat_in_coincidence_cells": 1, "found_by": "A search of 2,755 trials on interatomic potentials, ranked by the learned PET-MAD, varied the grains' slide, the boundary's number of atoms and its repeat, at the crystal's composition. r²SCAN relaxed the lowest candidates, and this is the lowest of those that ended soundly, or the simplest that ties with it."}, "in_the_perfect_crystal": [{"form": "in place of Ir", "r²SCAN": {"site_without_the_guest": {"neighbours": "12 Ir at a mean 2.72 Å", "Voronoi_volume_A3": 14.2}, "guest_to_neighbours_A": {"Ir": [2.71, 2.71, 2.71, 2.71, 2.71, 2.72, 2.72, 2.72, 2.72, 2.72, 2.72, 2.72]}, "guest_Voronoi_volume_A3": 14.2, "largest_move_of_the_host_A": 0.02, "guest_Bader_charge_e": 0.39}}], "at_the_boundary": [{"form": "in place of Ir, 1.3 Å from the plane", "such_places_per_nm2": 16.32, "r²SCAN": {"site_without_the_guest": {"neighbours": "11 Ir at a mean 2.70 Å", "Voronoi_volume_A3": 14.6}, "guest_to_neighbours_A": {"Ir": [2.55, 2.67, 2.67, 2.68, 2.68, 2.69, 2.72, 2.72, 2.76, 2.76, 2.8]}, "guest_Voronoi_volume_A3": 14.5, "largest_move_of_the_host_A": 0.03, "guest_Bader_charge_e": 0.38, "segregation_energy_eV": -0.23}}, {"form": "in place of Ir, on the plane (the roomiest site)", "such_places_per_nm2": 8.16, "r²SCAN": {"site_without_the_guest": {"neighbours": "12 Ir at a mean 2.75 Å", "Voronoi_volume_A3": 15.0}, "guest_to_neighbours_A": {"Ir": [2.73, 2.73, 2.73, 2.73, 2.73, 2.74, 2.76, 2.77, 2.78, 2.78, 2.79, 2.79]}, "guest_Voronoi_volume_A3": 15.0, "largest_move_of_the_host_A": 0.02, "guest_Bader_charge_e": 0.39, "segregation_energy_eV": -0.13}}, {"form": "in place of Ir, 3.6 Å from the plane (the tightest site)", "such_places_per_nm2": 16.32, "r²SCAN": {"site_without_the_guest": {"neighbours": "12 Ir at a mean 2.71 Å", "Voronoi_volume_A3": 14.1}, "guest_to_neighbours_A": {"Ir": [2.67, 2.67, 2.69, 2.69, 2.69, 2.7, 2.7, 2.72, 2.72, 2.74, 2.75, 2.76]}, "guest_Voronoi_volume_A3": 14.0, "largest_move_of_the_host_A": 0.03, "guest_Bader_charge_e": 0.39, "segregation_energy_eV": -0.08}}, {"form": "in place of Ir, 2.3 Å from the plane", "such_places_per_nm2": 16.32, "r²SCAN": {"site_without_the_guest": {"neighbours": "12 Ir at a mean 2.72 Å", "Voronoi_volume_A3": 14.3}, "guest_to_neighbours_A": {"Ir": [2.67, 2.67, 2.68, 2.71, 2.71, 2.72, 2.72, 2.74, 2.74, 2.74, 2.76, 2.76]}, "guest_Voronoi_volume_A3": 14.2, "largest_move_of_the_host_A": 0.02, "guest_Bader_charge_e": 0.39, "segregation_energy_eV": 0.02}}], "lowest_form": {"segregation_energy_eV": {"r²SCAN": -0.23, "PBEsol": -0.23, "RPBE": -0.21}, "agreement": "The methods agree on the sign. In r²SCAN, PBEsol and RPBE the boundary binds the guest. They span 0.02 eV, or 9% of the largest."}, "cohesion": {"method": "The cell is parted at the weakest cut that was found for the clean boundary (others may be as weak) by 13 Å of vacuum, with a dipole correction, and relaxed. The change in the work of separation is the guest's energy on the faces less that in its lowest form at the boundary (Rice and Wang's measure), so a positive one strengthens it and a negative one embrittles it. This is ideal brittle parting, with no plasticity, and it matters only as far as the guest gathers there. r²SCAN relaxed 3 of the potential's forms on the faces.", "lab_check": "This sort passed its lab check, of the sign of a guest's effect on cohesion in metals. Most of those measurements are loose, and the size of the change is unchecked.", "with_the_guest_in_its_lowest_form_on_or_just_under_either_face": {"form": "added, 1.1 Å beyond the outermost plane of a face", "r²SCAN": {"guest_to_neighbours_A": {"Ir": [2.51, 2.51, 2.6, 2.6, 2.75]}, "largest_move_of_the_host_A": 0.06, "guest_Bader_charge_e": 0.28, "change_in_work_function_eV": -0.2, "segregation_energy_eV": -0.9}, "change_in_work_of_separation_eV_per_guest": {"r²SCAN": -0.68, "PBEsol": -0.75, "RPBE": -0.72}, "at_this_coverage": {"r²SCAN": {"J_m2": -0.13, "percent_of_the_clean_work": -2.2}}, "agreement": "The methods agree on the sign. In r²SCAN, PBEsol and RPBE it lowers the work of separation of the boundary. They span 0.07 eV, or 9% of the largest."}, "with_the_guest_left_where_that_cut_finds_it": {"form": "in place of Ir, in the outermost plane of a face", "r²SCAN": {"site_without_the_guest": {"neighbours": "7 Ir at a mean 2.64 Å"}, "guest_to_neighbours_A": {"Ir": [2.6, 2.6, 2.62, 2.62, 2.69, 2.75, 2.76]}, "largest_move_of_the_host_A": 0.07, "guest_Bader_charge_e": 0.29, "change_in_work_function_eV": -0.1, "segregation_energy_eV": -0.75}, "change_in_work_of_separation_eV_per_guest": {"r²SCAN": -0.53, "PBEsol": -0.63, "RPBE": -0.56}, "at_this_coverage": {"r²SCAN": {"J_m2": -0.1, "percent_of_the_clean_work": -1.7}}, "agreement": "The methods agree on the sign. In r²SCAN, PBEsol and RPBE it lowers the work of this parting, which isn't the easiest. They span 0.10 eV, or 16% of the largest."}}, "structure": {"about": "The lowest form at the boundary, relaxed in r²SCAN, in Å, from the guest outwards. The boundary is normal to z.", "cell": [[9.516, -4.509, 0.0], [0.0, 9.017, 0.0], [0.0, 0.0, 25.764]], "atoms": "Cu 0.00 0.00 0.00; Ir 0.00 0.00 2.55; Ir -1.36 2.04 -1.06; Ir 1.36 2.04 -1.06; Ir -1.35 -0.42 -2.27; Ir 1.36 -0.42 -2.27; Ir 0.00 -2.47 -1.06; Ir -2.72 -0.01 -0.01; Ir 2.72 -0.01 -0.01; Ir -1.36 -2.03 1.28; Ir 1.37 -2.03 1.28; Ir 0.00 2.48 1.30; Ir -2.71 -0.01 2.56; Ir 2.72 -0.01 2.56; Ir 0.00 1.64 -3.39; Ir 2.70 -2.46 -1.06; Ir -2.70 -2.46 -1.05; Ir -2.71 2.46 1.27; Ir 2.72 2.46 1.27; Ir -1.35 2.03 3.61; Ir 1.36 2.03 3.61; Ir 0.00 -2.47 3.60; Ir 0.00 -0.83 -4.57; Ir -2.72 1.63 -3.41; Ir 2.72 1.63 -3.41; Ir -1.35 -2.87 -3.41; Ir 1.36 -2.87 -3.41; Ir 0.00 4.09 -2.26; Ir 4.08 2.03 -1.06; Ir -4.08 2.03 -1.06; Ir -4.07 -0.42 -2.27; Ir 4.08 -0.42 -2.27; Ir -1.36 4.51 0.00; Ir 1.37 -4.51 0.00; Ir -4.07 -2.04 1.28; Ir 4.08 -2.04 1.28; Ir -1.35 -0.43 4.83; Ir 1.36 -0.43 4.83; Ir -2.72 -2.48 3.62; Ir 2.72 -2.48 3.62; Ir -1.36 4.50 2.57; Ir 1.37 -4.52 2.57; Ir -2.72 -0.83 -4.58; Ir 2.72 -0.83 -4.58; Ir -2.71 4.08 -2.27; Ir -4.08 2.03 3.62; Ir 4.08 2.03 3.62; Ir -1.36 1.22 -5.73; Ir 1.36 1.22 -5.73; Ir 1.36 3.68 -4.58; Ir -1.36 3.68 -4.58; Ir 4.07 -2.88 -3.40; Ir 2.72 -4.93 -2.27; Ir -4.08 4.51 -0.01; Ir 4.08 -4.51 -0.01; Ir 0.00 1.63 5.97; Ir 0.00 4.08 4.84; Ir -4.08 -0.42 4.83; Ir 4.08 -0.42 4.83; Ir -4.07 4.49 2.57; Ir 0.00 -3.29 -5.73; Ir 4.08 -4.52 2.57; Ir -2.72 1.63 5.97; Ir 2.72 1.63 5.97; Ir -1.36 -2.88 5.97; Ir 1.36 -2.88 5.97; Ir -2.72 4.08 4.84; Ir -4.08 1.22 -5.73; Ir 4.08 1.22 -5.73; Ir 1.36 -1.24 -6.90; Ir -1.36 -1.24 -6.90; Ir 2.72 -3.29 -5.73; Ir -4.08 3.68 -4.58; Ir 0.00 -0.83 7.14; Ir 2.72 -4.93 4.84; Ir 0.00 3.27 -6.90; Ir -2.71 -0.83 7.14; Ir 2.72 -0.83 7.14; Ir 4.08 -2.88 5.97; Ir 0.00 0.81 -8.04; Ir 4.07 -1.24 -6.89; Ir -4.07 -1.24 -6.89; Ir -2.72 3.27 -6.90; Ir -4.07 6.13 -3.40; Ir 4.08 -5.34 -4.58; Ir -1.36 3.68 7.14; Ir 1.36 3.68 7.14; Ir -1.36 1.22 8.30; Ir 1.36 1.22 8.30; Ir 2.72 0.81 -8.04; Ir -2.72 0.81 -8.04; Ir -2.71 5.73 -5.73; Ir 0.00 -3.29 8.30; Ir 1.36 -3.70 -8.04; Ir -1.36 -3.70 -8.04; Ir -4.08 3.68 7.14; Ir -4.08 1.22 8.30; Ir 4.08 1.22 8.30; Ir 2.72 -3.29 8.30; Ir 2.72 -5.75 -6.90; Ir 0.00 -1.65 -9.25; Ir -4.08 6.14 5.97; Ir -1.36 -1.24 9.47; Ir 1.36 -1.24 9.47; Ir 4.08 -3.69 -8.04; Ir -1.36 2.86 -9.26; Ir 1.36 2.86 -9.26; Ir -2.72 -1.65 -9.25; Ir 2.72 -1.65 -9.26; Ir 4.08 -5.34 7.15; Ir 0.00 3.26 9.47; Ir -2.72 3.26 9.47; Ir -4.07 -1.24 9.47; Ir 4.08 -1.24 9.47; Ir -1.36 0.40 -10.31; Ir 1.36 0.40 -10.31; Ir -2.72 5.73 8.30; Ir -4.08 5.32 -8.04; Ir -4.08 2.86 -9.25; Ir 0.00 0.81 10.61; Ir -2.72 0.81 10.61; Ir 2.72 0.81 10.61; Ir -4.08 0.40 -10.31; Ir 4.08 0.40 -10.31; Ir 0.00 -4.11 -10.31; Ir -1.36 -3.70 10.61; Ir 1.36 -3.70 10.61; Ir 2.72 -5.75 9.47; Ir 2.72 -4.11 -10.31; Ir -2.72 4.91 -10.31; Ir 4.08 -6.15 -9.25; Ir 0.00 2.43 -11.60; Ir -1.36 -2.08 -11.60; Ir 1.36 -2.08 -11.60; Ir 0.00 -1.64 11.82; Ir 4.08 -3.70 10.60; Ir -2.72 2.43 -11.60; Ir 2.72 2.43 -11.60; Ir -1.36 2.86 11.82; Ir 1.36 2.86 11.82; Ir -2.72 -1.64 11.82; Ir 2.72 -1.65 11.82; Ir -4.08 -2.08 -11.60; Ir 4.08 -2.08 -11.60; Ir -4.08 5.32 10.60; Ir -4.08 2.86 11.82; Ir -1.36 0.40 12.87; Ir 1.36 0.40 12.87; Ir -4.08 0.40 12.87; Ir 4.08 0.40 12.87; Ir 0.00 -4.11 12.87; Ir 2.72 -4.11 12.87; Ir 4.08 -6.15 11.82; Ir -2.72 4.91 12.87"}, "run_times": ["relaxations with the learned potential PET-MAD, which propose the guest's sites, 3 runs (108 to 154 atoms): 158 to 204 s each on 16 vCPUs (AMD EPYC, Intel Xeon).", "r²SCAN relaxation, 3 runs (108 to 109 atoms): 135 to 273 s each on 8 vCPUs (AMD EPYC).", "r²SCAN single point, with a search for lower electronic states, in the DFT code (108 atoms): 302 s on 16 vCPUs (AMD EPYC).", "r²SCAN single point, with a search for lower electronic states, in the DFT code, 8 runs (108 to 155 atoms): 42 to 149 s each on one H200.", "PBEsol stresses of the perfect crystal, for its lattice, in the DFT code (1 atoms): 5 s on 16 vCPUs (AMD EPYC).", "PBEsol single point, with a search for lower electronic states, in the DFT code, 2 runs (108 atoms): 196 to 259 s each on 8 vCPUs (AMD EPYC).", "RPBE stresses of the perfect crystal, for its lattice, in the DFT code (1 atoms): 5 s on 16 vCPUs (AMD EPYC).", "RPBE single point, with a search for lower electronic states, in the DFT code, 2 runs (108 atoms): 175 to 384 s each on 8 vCPUs (AMD EPYC).", "r²SCAN relaxation (154 atoms): 15 s on one H100.", "r²SCAN relaxation, 5 runs (154 atoms): 237 to 483 s each on 16 vCPUs (AMD EPYC, Intel Xeon).", "r²SCAN single point, with a search for lower electronic states, in the DFT code (154 atoms): 69 s on one H100.", "PBEsol single point, with a search for lower electronic states, in the DFT code, 3 runs (154 atoms): 30 to 38 s each on one H200.", "PBEsol single point, with a search for lower electronic states, in the DFT code, 2 runs (154 to 155 atoms): 30 to 43 s each on one H100.", "RPBE single point, with a search for lower electronic states, in the DFT code, 5 runs (154 to 155 atoms): 25 to 48 s each on one H200.", "r²SCAN relaxation, 5 runs (154 to 155 atoms): 16 to 21 s each on one H200."]}